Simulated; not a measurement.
{"material": "amorphous Ge₂₂Si₅Se₇₃", "family": "chalcogenide glasses", "design": {"Ge": 22, "As": 0, "Sb": 0, "Si": 5, "Ga": 0, "chalcogens": {"Se": 100}}, "nominal_atomic_percent": {"Ge": 22, "Si": 5, "Se": 73.0}, "method": "One small cell of this glass, which a learned potential quenched from the melt. r²SCAN-D3 in the DFT code relaxed the atoms without spin, in a cell whose volume the potential had set, and HSE06 was run on the result. A gap lies between a cell's highest filled and lowest empty levels at Γ. The gap without tail states leaves about four orbitals per hundred atoms out of each band. The formation energy is from the elements' crystals, with no correction. The quench is many orders of magnitude faster than any real melt's, and the glass has no hydrogen or pores, so a deposited film may be denser or lighter. This composition may crystallise or unmix when it is really melted. In tests r²SCAN-D3 lowered the potential's resting cells by 20 to 75 meV/atom, so the potential's structures are approximate.", "check_against_measurements": "None of these values has been checked against measurements.", "atoms_in_the_cell": {"Ge": 18, "Se": 59, "Si": 4}, "shows_crystalline_order": false, "formation_energy_ev_per_atom": -0.178, "r2scan_gap_ev": 1.308, "r2scan_gap_without_tail_states_ev": 1.847, "hse06_gap_ev": 1.939, "hse06_gap_without_tail_states_ev": 2.479, "relaxation": {"converged": true, "steps": 22, "energy_change_ev": -1.886, "largest_force_left_ev_per_angstrom": 0.04}, "structure_from_the_learned_potential": {"cubic_cell_side_angstrom": 13.919, "positions_angstrom": {"Ge": [[13.898, 11.138, 1.392], [8.356, 0.597, 7.614], [1.542, 13.785, 8.474], [10.804, 5.91, 3.969], [11.158, 6.375, 10.501], [5.775, 7.559, 2.987], [13.456, 5.444, 2.03], [12.886, 9.644, 4.77], [4.602, 6.557, 5.646], [6.467, 2.102, 9.571], [1.091, 6.488, 4.565], [5.013, 8.073, 9.148], [11.994, 13.108, 12.745], [11.583, 10.38, 7.422], [13.719, 4.969, 12.42], [2.977, 1.012, 10.105], [3.751, 11.352, 9.707], [2.672, 1.025, 5.042]], "Se": [[7.732, 13.778, 5.415], [8.916, 6.079, 9.677], [4.745, 2.084, 5.566], [9.692, 12.817, 4.582], [2.241, 10.481, 1.667], [0.889, 1.224, 6.612], [2.615, 5.285, 5.942], [7.987, 2.913, 7.922], [10.475, 2.516, 5.376], [13.755, 7.352, 12.709], [12.846, 9.399, 9.21], [12.966, 11.681, 5.989], [11.309, 6.275, 1.58], [6.931, 3.213, 11.64], [9.794, 1.756, 13.684], [11.234, 0.648, 4.172], [11.643, 0.616, 0.684], [9.755, 11.523, 8.402], [4.111, 13.14, 11.235], [5.505, 6.972, 11.214], [12.606, 7.097, 8.738], [1.487, 6.803, 2.249], [7.888, 8.503, 2.511], [12.865, 0.512, 10.942], [11.497, 7.862, 12.325], [5.605, 1.881, 13.052], [13.2, 4.812, 4.384], [1.737, 4.372, 11.134], [5.928, 5.444, 3.99], [12.385, 9.656, 2.452], [2.622, 8.109, 9.061], [8.535, 9.327, 11.287], [5.81, 10.313, 9.071], [2.825, 11.976, 7.628], [13.626, 12.667, 9.597], [10.915, 8.774, 5.809], [2.397, 9.714, 10.787], [9.533, 3.774, 3.667], [8.406, 13.884, 13.058], [4.401, 8.674, 4.552], [7.175, 10.036, 13.091], [3.64, 13.827, 0.874], [1.939, 2.331, 3.168], [10.529, 13.739, 8.113], [8.261, 6.372, 13.371], [4.393, 3.44, 0.463], [1.849, 2.156, 11.889], [4.246, 2.646, 8.932], [0.017, 3.7, 0.52], [0.929, 8.593, 5.619], [6.906, 13.701, 9.321], [0.136, 13.267, 2.404], [11.795, 4.215, 11.251], [9.85, 12.371, 12.003], [5.697, 1.781, 3.433], [6.018, 6.601, 7.562], [3.255, 12.699, 4.449], [13.337, 11.158, 13.008], [4.913, 7.498, 0.794]], "Si": [[7.773, 7.186, 11.295], [3.858, 1.871, 2.052], [7.096, 8.092, 0.412], [2.346, 12.646, 2.363]]}}, "structure_relaxed_by_dft": {"cubic_cell_side_angstrom": 13.919, "positions_angstrom": {"Ge": [[13.778, 11.549, 1.472], [8.324, 0.214, 7.686], [1.601, 13.842, 8.584], [10.65, 6.184, 3.514], [11.283, 6.307, 10.291], [5.795, 7.463, 2.968], [13.484, 5.554, 1.816], [12.635, 9.908, 4.625], [4.496, 6.565, 5.561], [6.527, 1.823, 9.658], [0.989, 6.68, 4.391], [4.932, 7.877, 9.096], [11.84, 13.332, 12.773], [11.619, 10.324, 7.38], [13.727, 4.714, 12.307], [3.04, 0.891, 10.313], [3.715, 11.188, 9.709], [2.884, 1.139, 5.206]], "Se": [[7.598, 13.122, 5.681], [9.011, 6.07, 9.534], [5.02, 2.016, 5.742], [9.554, 13.42, 4.379], [2.075, 10.723, 1.747], [1.113, 1.438, 6.785], [2.373, 5.686, 6.077], [8.039, 2.578, 7.989], [8.961, 3.252, 4.521], [0.013, 7.105, 12.267], [13.042, 9.07, 8.868], [12.902, 11.81, 6.03], [11.565, 6.713, 1.242], [7.365, 2.771, 11.705], [9.242, 1.257, 0.591], [10.401, 1.534, 5.165], [11.523, 0.68, 0.863], [10.209, 11.515, 8.895], [4.089, 12.912, 11.325], [5.62, 6.759, 11.09], [12.653, 6.838, 8.382], [1.616, 6.753, 2.113], [8.033, 8.186, 2.523], [12.716, 0.704, 10.945], [11.696, 7.871, 12.013], [6.17, 1.768, 13.425], [13.131, 5.037, 4.173], [1.836, 4.137, 11.184], [5.63, 5.296, 3.901], [12.048, 10.222, 2.372], [2.561, 7.95, 9.103], [8.692, 9.168, 11.227], [5.701, 10.12, 8.897], [2.684, 11.933, 7.72], [13.59, 12.886, 9.583], [10.733, 8.923, 5.668], [2.474, 9.516, 10.859], [9.899, 4.108, 2.535], [8.484, 13.026, 0.092], [4.497, 8.699, 4.521], [7.334, 9.872, 13.013], [3.709, 0.01, 0.926], [2.223, 2.514, 3.333], [10.591, 13.686, 8.131], [8.29, 6.194, 13.316], [4.767, 3.476, 0.59], [2.247, 2.042, 12.226], [4.332, 2.481, 9.07], [13.862, 3.618, 0.511], [0.7, 8.809, 5.338], [6.851, 13.399, 9.391], [0.214, 13.683, 2.43], [11.702, 4.155, 11.202], [9.64, 12.786, 11.986], [5.808, 1.382, 3.601], [5.849, 6.392, 7.481], [3.183, 12.777, 4.561], [13.36, 11.514, 13.067], [5.001, 7.706, 0.764]], "Si": [[7.865, 7.043, 11.231], [4.099, 1.924, 2.155], [7.238, 7.963, 0.377], [2.367, 12.877, 2.448]]}}, "run_times": ["a learned potential's quench at 0.5 K/ps in LAMMPS, 4 melts to a run, 4 runs (400 atoms): 5,978 to 6,687 s each on 4 vCPUs (AMD EPYC).", "a learned potential's quench of 6 small cells in LAMMPS (81 atoms): 234 s on 4 vCPUs (AMD EPYC).", "r²SCAN-D3 relaxation, 6 runs (79 to 81 atoms): 145 to 508 s each on 16 vCPUs (AMD EPYC, Intel Xeon).", "r²SCAN-D3 single point, 6 runs (79 to 81 atoms): 10 to 35 s each on 16 vCPUs (AMD EPYC, Intel Xeon).", "HSE06 single point, 6 runs (79 to 81 atoms): 31 to 71 s each on 16 vCPUs (AMD EPYC, Intel Xeon)."]}